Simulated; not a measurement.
{"series": "The size of an interstitial Ag in crystals with a gap, at the charge +3", "what_changes": "the host", "about": "These values are gathered from the members' own records, and the series may have further members that aren't given here. A pair of members is compared in the methods that have both. The methods disagree on it if two put it in opposite orders, each by more than any stated margin, and it's otherwise too close to tell if one is within that margin. Signs are counted likewise. A percentage is null where the mean size is within the margin. Agreement between methods doesn't show that they're right.", "quantities": [{"quantity": "the relaxation volume with the Fermi level tied to the conduction band's edge, in Å³", "methods_and_checks": ["Plane-wave PAW DFT, from supercells' stresses, with each method on its own lattice. Against measurements, and as a share of their mean size, HSE06 missed the volumes of 12 dopants in Si, Ge, GaAs and diamond by 20% on average, the pressure shifts of 16 levels in Si, Ge, GaAs and InP by 19%, and the traceless dipoles of 6 defects in Si and diamond by 26%, with every clear sign right. Most of those levels' shifts are largely the band's own. No other host was checked, and so no oxide or nitride."], "members": [{"member": "monoclinic HfO2", "HSE06": 12.9, "DD-r²SCAN": 15.1, "r²SCAN": 14.8}, {"member": "α-Al2O3", "note": "The search met a lower arrangement of the same atoms, as another defect or with the host rebuilt, so this one is only metastable.", "HSE06": 45.5, "DD-r²SCAN": 44.2, "r²SCAN": 45.2}], "agreement": {"margin": 0.7, "all methods": {"on_each_member's_sign": {"agree": 2, "disagree": 0}, "on_each_pair's_order": {"agree": 1, "disagree": 0}}, "DD-r²SCAN against HSE06": {"on_each_member's_sign": {"agree": 2, "disagree": 0}, "on_each_pair's_order": {"agree": 1, "disagree": 0}, "mean_difference": 0.45, "mean_absolute_difference_as_percent_of_the_mean_size": 6.0, "mean_absolute_difference_in_changes_between_members_as_percent_of_their_mean_size": 10.7}, "r²SCAN against HSE06": {"on_each_member's_sign": {"agree": 2, "disagree": 0}, "on_each_pair's_order": {"agree": 1, "disagree": 0}, "mean_difference": 0.8, "mean_absolute_difference_as_percent_of_the_mean_size": 3.8, "mean_absolute_difference_in_changes_between_members_as_percent_of_their_mean_size": 6.7}}}]}